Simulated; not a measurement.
{"property": "segregation of a dopant, solute or vacancy to a planar fault", "host": "AlN", "host_structure": "wurtzite", "fault": "I2 stacking fault on (0 0 0 1)", "guest": "Cd on a site of Al, at a charge of −1", "series": ["Guests on sites of Al at the I2 stacking fault on (0 0 0 1) in wurtzite AlN"], "definition": "A segregation energy is that of the cell with the guest at a site, less that with it at the reference, 12.2 Å from the fault's middle. A negative one means that the fault binds the guest. The cell has a uniform background of opposite charge, and no free carriers. The record is for this charge alone, which needn't be the stable one. The fault is polar: in r²SCAN an electron's potential energy steps by −0.576 eV across it, as the height rises towards the cation face. So a negative guest lies 0.576 eV higher anywhere below the fault, until free carriers screen the step. Its energies are shifted to count from the crystal on the other side, with the repeated cell's own field taken out. Every method takes r²SCAN's step, so they agree more than they otherwise would.", "method": "r²SCAN, with plane waves and PAW, in a fixed periodic cell of 240 sites, in which the faults lie 25 Å apart and the guest 10.8 Å from its images. The learned potential PET-MAD, which knows no charge, relaxed 24 starts, with the guest or its neighbours pushed off each site. r²SCAN relaxed every atom, from each ideal site, shaken and without symmetry. The plane waves faded out smoothly about a cutoff of 510 eV, with Gaussian smearing of 0.01 eV, and energies are taken to zero width. The k-mesh was 2×2×1, shifted off Γ. The DFT code's search for lower electronic states ran on each final structure, and included magnetic ones. HSE06 and PBEsol repeated the main sites as single points on r²SCAN's structures, at 480 and 480 eV. The structures were scaled by 1.002 for PBEsol, which brings the pure host to that functional's own volume. There is no spin–orbit coupling, and no vibration or temperature. Neighbours are listed out to 2.30 Å, or to 1.22 times the nearest one's distance if that is more.", "known_errors": "No segregation energy has been checked against a measurement. Wider or longer cells moved ten guests' energies by 0.003 eV (3%) on average, and at most by 0.019. A search with about three times the starts, and harder shakes, changed one of 32 cases drawn at random by over 0.01 eV: an interstitial H, by 0.08. None of those guests had a lone pair.", "segregation_energy_on_the_site_nearest_the_fault's_middle_eV": {"r2SCAN": 0.038, "HSE06": 0.04, "PBEsol": 0.034}, "agreement": "The methods agree on the sign. They span 0.006, or 16% of their mean size.", "lowest_site_near_the_fault": {"height_ang": 2.81, "segregation_energy_eV": {"r2SCAN": -0.061, "HSE06": -0.062, "PBEsol": -0.062}}, "sites": [{"height_ang": 0.3, "segregation_energy_eV": {"r2SCAN": 0.038, "HSE06": 0.04, "PBEsol": 0.034}, "r2SCAN": {"without_the_guest": {"stacking": "cubic", "neighbours_ang": "3 N at 1.894, 1 N at 1.908", "bader_charge_e": 2.49}, "neighbours_ang": "3 N at 2.159, 1 N at 2.204", "move_off_the_site_ang": 0.02, "bader_charge_e": 0.93, "gap_on_a_mesh_that_misses_the_band_edges_eV": 4.35}}, {"height_ang": -2.22, "segregation_energy_eV": {"r2SCAN": 0.431, "HSE06": 0.433, "PBEsol": 0.425}, "r2SCAN": {"without_the_guest": {"stacking": "cubic", "neighbours_ang": "3 N at 1.890, 1 N at 1.909", "bader_charge_e": 2.5}, "neighbours_ang": "3 N at 2.165, 1 N at 2.175", "move_off_the_site_ang": 0.04, "bader_charge_e": 0.96, "gap_on_a_mesh_that_misses_the_band_edges_eV": 4.08}}, {"height_ang": 2.81, "segregation_energy_eV": {"r2SCAN": -0.061, "HSE06": -0.062, "PBEsol": -0.062}, "r2SCAN": {"without_the_guest": {"stacking": "hexagonal", "neighbours_ang": "4 N at 1.894", "bader_charge_e": 2.5}, "neighbours_ang": "3 N at 2.158, 1 N at 2.197", "move_off_the_site_ang": 0.0, "bader_charge_e": 0.94, "gap_on_a_mesh_that_misses_the_band_edges_eV": 4.48}}, {"height_ang": -4.71, "segregation_energy_eV": {"r2SCAN": 0.622}, "r2SCAN": {"without_the_guest": {"stacking": "hexagonal", "neighbours_ang": "3 N at 1.890, 1 N at 1.896", "bader_charge_e": 2.5}, "neighbours_ang": "3 N at 2.164, 1 N at 2.169", "move_off_the_site_ang": 0.02, "bader_charge_e": 0.96, "gap_on_a_mesh_that_misses_the_band_edges_eV": 3.89}}, {"height_ang": 10.29, "segregation_energy_eV": {"r2SCAN": 0.0}, "r2SCAN": {"without_the_guest": {"stacking": "hexagonal", "neighbours_ang": "3 N at 1.890, 1 N at 1.896", "bader_charge_e": 2.5}, "neighbours_ang": "3 N at 2.164, 1 N at 2.182", "move_off_the_site_ang": 0.04, "bader_charge_e": 0.97, "gap_on_a_mesh_that_misses_the_band_edges_eV": 4.07}}, {"height_ang": -12.18, "role": "the reference", "stands_at_eV": 0.576, "r2SCAN": {"without_the_guest": {"stacking": "hexagonal", "neighbours_ang": "3 N at 1.890, 1 N at 1.896", "bader_charge_e": 2.5}, "neighbours_ang": "3 N at 2.164, 1 N at 2.182", "move_off_the_site_ang": 0.04, "bader_charge_e": 0.97, "gap_on_a_mesh_that_misses_the_band_edges_eV": 3.97}}], "clean_fault_r2SCAN": {"energy_mJ_per_m2": 210, "expansion_along_the_normal_ang": 0.069, "volume_for_each_site_ang3": 10.44}, "perfect_crystal_r2SCAN": {"space_group": "P6_3mc (186)", "unstrained_cell_to_which_the_indices_refer": {"a_ang": 3.107, "b_ang": 3.107, "c_ang": 4.979, "alpha": 90.0, "beta": 90.0, "gamma": 120.0}, "bulk_modulus_at_fixed_shape_and_sites_GPa": 211, "unstrained_gap_eV": 4.91}, "structures_r2SCAN": {"about": "The atoms are those nearest the guest, in Å from it, with z along the fault's normal.", "cell_ang": [[9.321, -5.382, 0.0], [0.0, 10.763, 0.0], [-1.554, -0.897, 24.964]], "at_a_height_of_0.3_ang": ["Cd 0.000 0.000 0.000", "N -1.767 -1.020 -0.707", "N 0.000 2.040 -0.707", "N 1.767 -1.020 -0.707", "N 0.000 0.000 2.204", "Al 1.567 0.905 2.538", "Al 0.000 -1.809 2.539", "Al -1.566 0.905 2.539", "Al -1.582 -0.913 -2.546", "Al 0.000 1.826 -2.546", "Al 1.582 -0.913 -2.546", "Al 1.559 2.725 -0.023", "Al 3.140 -0.013 -0.023", "Al -1.581 -2.712 -0.023", "Al 1.581 -2.712 -0.023", "Al -3.140 -0.013 -0.023", "Al -1.559 2.725 -0.023"], "at_the_reference": ["Cd 0.000 0.000 0.000", "N -1.768 -1.021 -0.716", "N 1.768 -1.021 -0.716", "N 0.000 2.042 -0.716", "N 0.000 0.000 2.182", "Al 0.000 1.810 2.510", "Al -1.568 -0.905 2.510", "Al 1.568 -0.905 2.510", "N 0.000 0.000 -3.118", "Al -1.579 -0.912 -2.541", "Al 1.579 -0.912 -2.541", "Al 0.000 1.824 -2.541", "Al 3.137 -0.016 -0.037", "Al -1.582 -2.709 -0.037", "Al 1.582 -2.709 -0.037", "Al -3.137 -0.016 -0.037", "Al 1.555 2.725 -0.037", "Al -1.555 2.725 -0.037"]}, "run_times": ["r²SCAN relaxation of the perfect crystal, in the DFT code (4 atoms): 10 s on 8 vCPUs (AMD EPYC).", "r²SCAN relaxation of a fault, with single points of it and of the perfect crystal, in the DFT code, 2 runs (20 to 40 atoms): 39 to 118 s each on 16 vCPUs (AMD EPYC).", "a search of a guest's sites and forms on the learned potential PET-MAD (240 atoms): 172 s on 16 vCPUs (AMD EPYC).", "r²SCAN runs of the wide cell without a guest, in the DFT code, 2 runs (240 atoms): 43 to 79 s each on 16 vCPUs (AMD EPYC, Intel Xeon).", "r²SCAN relaxation and single point of a guest at one site, in the DFT code, 6 runs (240 atoms): 182 to 309 s each on 16 vCPUs (AMD EPYC, Intel Xeon, Intel Xeon 6975P-C).", "HSE06 single points on r²SCAN's structures, in the DFT code (240 atoms): 76 s on one H100.", "PBEsol search for the perfect crystal's volume, in the DFT code (4 atoms): 4 s on 8 vCPUs (AMD EPYC).", "PBEsol single points on r²SCAN's structures, in the DFT code, 4 runs (240 atoms): 77 to 248 s each on 16 vCPUs (AMD EPYC, Intel Xeon)."]}